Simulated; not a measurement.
{"title": "V dissolved in θ-TaN", "series": ["Guests in θ-TaN, between the sites", "Guests in θ-TaN, on the Ta site", "V in conducting nitrides, between the sites", "V in conducting nitrides, on a metal's site"], "method": "Plane-wave PAW DFT in our DFT code, in a neutral periodic cell of the ideal crystal, of fixed size, at 0 K, with no zero-point energy or spin–orbit coupling. The learned potential PET-OMat-S 1.0 proposed starting structures, and gives none of the values. r²SCAN relaxed them with quicker settings: a 2×2×2 k-mesh, a smearing of 0.2 eV, coarser grids, larger cores for a host's late metals, and plane waves that fade out around 390 eV. r²SCAN's energies are single points at those structures, on a 6×6×6 mesh (interpolated from a coarser one) with that cutoff at 510 eV and a search for lower electronic and magnetic states, and are extrapolated from a smearing of 0.1 eV to none. PBEsol, RPBE and optB86b-vdW gave single points on the coarse mesh, with spin only where r²SCAN has moments and with those structures stretched to each one's own lattice, and take r²SCAN's correction for the mesh. Tantalum has 13 valence electrons.", "definitions": "A solution energy is that of putting one guest atom in the crystal, and is positive where that costs energy. The guest comes from body-centred cubic V. A removed host atom goes to a reservoir at either of two limits. Each is where the host meets that pure element (body-centred cubic Ta; N₂ gas) or, if that comes first, where the other element's vacancies cost nothing. Each method has its own limits, which are named as in r²SCAN. These are outer bounds, which ignore antisites, the host's other compounds and any that the guest would form. A relaxation volume is by how much the defect would swell the crystal at a fixed shape (which the bulk modulus also assumes), from the cell's pressure. The strain energy is roughly what that swelling would take off the solution energy, and hasn't been taken off. A route's highest saddle includes the making of any vacancy, and so is its activation energy in equilibrium, along its easiest direction. Routes and sites that aren't listed aren't compared, and may be lower.", "known_errors": "These solution energies haven't been checked against measurements. Interstitials' barriers in compounds haven't been checked against measurements. In tests, a final mesh 1.6 times as dense moved 9 solution energies by 0.03 eV on average (0.9% of their size, and 0.06 eV at most). Cells of twice the size moved 15 solution energies by 0.05 eV on average (1.4% of their size, and 0.19 eV at most). VASP in our DFT code's place moved 9 solution energies by 0.01 eV on average (0.3% of their size, and 0.03 eV at most).", "host": {"name": "θ-TaN", "structure": "WC type", "space_group": "P-6m2 (187)", "r²SCAN lattice constants, Å": [2.936, 2.936, 2.885], "r²SCAN bulk modulus, GPa": 357, "supercell": "128 sites, at least 11.54 Å from their images", "formation energy, eV per atom": {"r²SCAN": -1.33, "PBEsol": -1.33, "RPBE": -0.94, "optB86b-vdW": -1.33}, "r²SCAN mean Bader charges, e": {"Ta": 1.66, "N": -1.66}, "r²SCAN chemical potentials, in eV from the pure elements'": {"Ta-rich": {"Ta": 0.0, "N": -2.65}, "N-rich": {"Ta": -2.65, "N": 0.0}}}, "sites": {"on the Ta site": {"solution energy, eV": {"against pure Ta": {"r²SCAN": 0.23, "PBEsol": 0.24, "RPBE": 0.19, "optB86b-vdW": 0.23}, "Ta-rich": {"r²SCAN": 0.23, "PBEsol": 0.24, "RPBE": 0.19, "optB86b-vdW": 0.23}, "N-rich": {"r²SCAN": -2.43, "PBEsol": -2.43, "RPBE": -1.7, "optB86b-vdW": -2.44}}, "agreement": "r²SCAN, PBEsol, RPBE and optB86b-vdW put its value against pure Ta from 0.19 to 0.24 eV, a spread of 22% of r²SCAN's value.", "in r²SCAN": {"guest's nearest atoms' distances, Å": {"N": [2.21, 2.21, 2.21, 2.21, 2.21, 2.21], "Ta": [2.85, 2.85]}, "guest's Bader charge, e": 1.26, "guest's Bader volume, Å³": 9.3, "guest's moment, μB": 0.0, "relaxation volume, Å³": -3.9, "those distances in the perfect crystal, Å": {"N": [2.23, 2.23, 2.23, 2.23, 2.23, 2.23], "Ta": [2.88, 2.88]}, "guest's distance from the site, Å": 0.0, "largest move of a host atom, Å": 0.03, "strain energy of the fixed cell, eV": 0.01, "atoms around the guest (x y z from it, Å)": "N 0.00 1.69 1.42; N 0.00 1.69 -1.42; N -1.46 -0.84 -1.42; N 1.46 -0.84 1.42; N -1.46 -0.84 1.42; N 1.46 -0.84 -1.42; Ta 0.00 0.00 -2.85; Ta 0.00 0.00 2.85; Ta -2.91 -0.01 0.00; Ta 2.91 -0.01 0.00; Ta -1.45 2.53 0.00; Ta 1.45 2.53 0.00; Ta -1.46 -2.52 0.00; Ta 1.46 -2.52 0.00"}}, "added, as an interstitial": {"solution energy, eV": {"r²SCAN": 9.63, "PBEsol": 9.43, "RPBE": 9.15, "optB86b-vdW": 9.28}, "agreement": "r²SCAN, PBEsol, RPBE and optB86b-vdW put it from 9.15 to 9.63 eV, a spread of 5% of r²SCAN's value.", "in r²SCAN": {"form": "The guest lies off the sites, 1.28 Å from the nearest.", "guest's nearest atoms' distances, Å": {"N": [1.7, 2.04, 2.05]}, "guest's Bader charge, e": 0.36, "guest's Bader volume, Å³": 8.6, "guest's moment, μB": 0.0, "relaxation volume, Å³": 18.6, "atoms around the guest (x y z from it, Å)": "N -1.62 0.51 0.00; N 1.94 0.64 0.00; N 0.41 -2.01 0.00; Ta 0.49 1.61 1.55; Ta 0.49 1.61 -1.55; Ta -1.18 -1.22 1.54; Ta -1.18 -1.22 -1.54; Ta 1.88 -1.10 1.47; Ta 1.88 -1.10 -1.47; N -1.13 0.63 2.92; N -1.13 0.63 -2.92; N 0.40 3.20 0.00; N -2.61 -1.98 0.00; Ta -2.63 1.47 1.47; Ta -2.63 1.47 -1.47", "strain energy of the fixed cell, eV": 0.28}}}, "compared": {"Ta-rich": {"lowest of these sites": {"r²SCAN": "Ta site", "PBEsol": "Ta site", "RPBE": "Ta site", "optB86b-vdW": "Ta site"}, "each route's highest saddle over the guest on its lowest site, eV": {"as an interstitial": {"r²SCAN": 12.32, "PBEsol": 12.0, "RPBE": 11.62, "optB86b-vdW": 11.84}}}, "N-rich": {"lowest of these sites": {"r²SCAN": "Ta site", "PBEsol": "Ta site", "RPBE": "Ta site", "optB86b-vdW": "Ta site"}, "each route's highest saddle over the guest on its lowest site, eV": {"as an interstitial": {"r²SCAN": 14.97, "PBEsol": 14.67, "RPBE": 13.51, "optB86b-vdW": 14.51}}}}, "run_times": ["r²SCAN relaxation of the perfect supercell, in our DFT code (128 atoms): 56 s on 16 vCPUs (AMD EPYC).", "r²SCAN single points at the full cutoff, on the fine mesh with a search for lower electronic states, and on the coarse mesh, in our DFT code (128 atoms): 532 s on 16 vCPUs (AMD EPYC).", "single points in PBEsol, RPBE, optB86b-vdW, in our DFT code (128 atoms): 117 s on 8 vCPUs (AMD EPYC).", "relaxations of a reference crystal or molecule in each functional, in our DFT code, 8 runs (1 to 2 atoms): 5 to 23 s each on 8 vCPUs (AMD EPYC).", "a search for single sites' forms with the learned potential PET-OMat-S 1.0, which only proposes structures (128 atoms): 70 s on 4 vCPUs (AMD EPYC).", "r²SCAN relaxations of one site, in our DFT code (128 atoms): 245 s on 8 vCPUs (AMD EPYC 9755).", "r²SCAN single points at the full cutoff, on the fine mesh with a search for lower electronic states, and on the coarse mesh, in our DFT code, 5 runs (128 to 129 atoms): 32 to 44 s each on one H100.", "single points in PBEsol, RPBE, optB86b-vdW, in our DFT code, 2 runs (128 to 129 atoms): 11 to 26 s each on one H100.", "a search for forms and paths with the learned potential PET-OMat-S 1.0, which only proposes structures (129 atoms): 3,787 s on 8 vCPUs (AMD EPYC).", "a stretch of the search for the lowest path, which is many r²SCAN relaxations and elastic bands, in our DFT code (129 atoms): 667 s on one H100."]}